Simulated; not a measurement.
{"formula": "Y2VRu3", "space_group": "P6_3/mmc", "property": "magnetic ground state among collinear orders", "method": {"name": "r²SCAN", "program": "dft", "known_error": "On metals of V to Ni other than oxides and halides in our tests, it told rightly whether a magnet has a net moment or is an antiferromagnet in 82 of 96, made strong magnets' net moments 14% too large on average, and gave moments to 13 of 22 that have no magnetic order. Its competing phases and elements may have used any of our builds. Put on one zero, their energies agreed within 0.13 meV per atom in nine of ten, but about one magnetic run in fifty ended in another state."}, "values": {"magnetic_order": "none", "kind_of_order_is_decided_in_this_method": true, "net_moment_μB_per_formula_unit": 0.0}, "structure": {"cell": {"a": 5.624, "c": 7.687}, "sites": [["Y", "4f", "1/3", "2/3", 0.0578], ["V", "2a", 0, 0, 0], ["Ru", "6h", 0.8342, 0.6684, 0.25]], "relaxed_in": "r²SCAN", "starting_structure": "a guess, made by putting other elements into another crystal's structure, and relaxing or resizing it with learned potentials"}, "ground_state": {"method": "r²SCAN", "program": "dft", "energy_above_hull_meV_per_atom": 0}, "notes_on_the_results": {"notes": ["Weak moments appear on a coarse mesh of k-points, but not on the finest."]}}